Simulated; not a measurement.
{"film": "amorphous In–Sc oxide (In:Sc = 5:1)", "defect": "one H in an oxygen vacancy", "series": "Single H atoms in oxygen vacancies in amorphous In–Sc oxide (In:Sc = 5:1), from site to site", "method": "Plane-wave PAW DFT in our DFT code, at the one k-point (¼, ¼, ¼) and at the film's own fixed lattice. r²SCAN found the structures, with the middle of a smooth cutoff at 330 eV in the searches and then at 540 eV. HSE06, DD-PBE0 and HISS are single points at those structures, at 510 eV. DD-PBE0 has 1/ε∞ = 0.246 of exact exchange, by the film's calculated ε∞, and HISS is a double range-separated hybrid. An even number of electrons was relaxed without spin, and then tested for a lower magnetic state in r²SCAN, but in the hybrids only at saddles with a narrow gap. \"HSE06, relaxed\" is no single point, but has each structure converged again in HSE06. At each charge DFT relaxed starting structures about the site, and for a full shell that stayed there a learned potential proposed more. The lowest form at the site was taken, which needn't be the lowest in the cell. Where hops were searched, it then settled, step by step, into any lower minimum that it reaches with its electrons kept, either over less than 0.2 eV or, if that minimum is no hop away, by a way no higher than its lowest hop. Values are for the settled form unless they say otherwise. Only forms with the H on metal were searched, and a hydroxyl beside trapped electrons may lie lower, as one did by 1.1 eV in r²SCAN in a cell of amorphous SnO₂. Further electrons count as the defect's if a metal within 4.2 Å of the H has a good share of them, so their trap may be a new bond beside it. Some starts at −1 moved metals, an O or the H by 1 to 3 Å to make room for one, and how fast such a form arises is unknown. The learned potential followed up only the first round of those starts, and only where that gave a new or lower form. A hop moves an O or H by over 1.5 Å to another site, or changes what an H is bonded to. It keeps any trapped electrons at every minimum and saddle on its way, and in r²SCAN has a barrier back of at least 0.15 eV. Its barrier is r²SCAN's highest saddle over the start, with no zero-point energy or correction for images. Where it has several, those within 0.1 eV of that one were tested too, and some lower ones, as where its prefactor is large. Its rate adds the waiting time over any of them that lengthens the wait by a quarter or more in some method. An untested one may still be the slowest. A rate is along that one way, and counts no time in any minimum but the start. A hop's end may fall further. A single hop may be undone, so these aren't the activation energies of diffusion. Climbing-image nudged elastic bands (NEBs) ran towards the likeliest neighbouring minima. A saddle was sought at each hump, and any that converged was relaxed down both sides, until saddles, or NEBs with no hump, joined the two ends, or a few rounds had run. The lowest hops found are given, with each sort of end in turn. Rates are from harmonic transition-state theory with quantum modes and no thermal expansion, times Skodje and Truhlar's tunnelling factor for a parabolic barrier. A prefactor is one saddle's rate divided by exp(−barrier/kT), so it includes the zero-point energy, which the barrier leaves out. Every method's rate has r²SCAN's prefactor, in which any other mode within 15 cm⁻¹ of zero counts as 15. The modes are the whole cell's, at the lower cutoff. Structures and charges are r²SCAN's. A metal counts as bonded to O and to H within 2.65 and 2.45 Å for In and 2.7 and 2.5 Å for Sc. A bond to O is broken or made if it passes that by 0.15 Å on both sides. Coordinates are in Å from the O, the vacant site, the H or the middle of two H.", "film's_making": "The film is modelled by 6 cubic and periodic cells of 150 atoms, with no surface and no hydrogen of their own. They're fully oxidised (In at +3, Sc at +3), so no cation dopes them, and they have no carriers. A learned potential cooled each from a melt, at 30 K/ps from 1,900 to 700 K, at no pressure. Its cations began mixed at random, and cells so small can't show whether they would separate. 2 more of this film's cells were dropped for beginning to crystallise. r²SCAN relaxed the cells to zero pressure, though a cube keeps a shear stress, mostly of 1 to 2 GPa, and aged them: it put a vacancy (neutral, and +2) or a proton at each O, or a hydride beside each metal atom, relaxed, undid that and relaxed again, and kept forms that were over 0.04 eV lower with no O–O or metal–metal bond. A wider search can still find lower ones. A sputtered or ALD film isn't made so, and its structure may differ.", "known_errors": "A random sample of defects was repeated, across some tens of amorphous oxides of In or Sn with various other cations. At the same structures, 55 r²SCAN barriers differed in VASP by 0.04 eV (root mean square; 5% of their mean). Against the RPA at the same structures, 227 barriers differed by 14% of their mean in r²SCAN, 8% in HSE06, 7% in DD-PBE0 and 18% in HISS (root mean squares). On average r²SCAN's were 7% lower, and HISS's 7% higher. The following tests are of the same methods in amorphous In–Ga–Zn oxides, and not in this film. At 34 sites r²SCAN's search was repeated with twice the effort and another seed. Of their 50 lowest barriers, 37 stayed within 0.05 eV. The rest moved by a median of 24%, and three several-fold, mostly as the defect began in another form. At the full cutoff and with opposite finite differences, 12 hops' r²SCAN prefactors moved by 0.08 of a decade (root mean square; 20%), but the harmonic approximation itself wasn't tested. Converged again in cells eight times as large, in r²SCAN at the lower cutoff, 61 barriers moved by 0.10 eV (root mean square; 12% of their mean), and most where the defect rearranges the film widely. Nine more had saddles whose filled level lay over r²SCAN's conduction edge or within 0.3 eV of it, and at least four of those ionised. Even with their electrons kept at the defect, the nine fell by 25% on average (17% in HSE06 at those structures), and two by over 75%.", "lab_check": "Nothing that this method gives for defects in this film has been checked against measurements. Against six measured amorphous oxides with Sn or Mg, HSE06's gaps were on average 31% too narrow, and HISS's and DD-PBE0's 12 and 15% off (root mean squares). What follows is of the same method in oxides of In, Ga and Zn alone. We found no measured barrier or rate that is known to be this defect's, so these values are unchecked. Models of films' anneals and transistors' drift that were built on like calculations have missed their tests against measurements.", "cell": {"atoms": "In50 Sc10 O90", "side_Å": 12.54, "film's_density_g/cm³": 6.45}, "site": "cell 3, site 87 (In4), an O that was chosen at random, apart from its cell's others", "charges": [{"charge": "+1", "start": {"vacant_O_site_in_the_perfect_film": {"its_metals_(and_how_many_O_each_has)": "In at 2.11 Å (5 O), In at 2.17 Å (6 O), In at 2.19 Å (6 O), In at 2.21 Å (6 O)", "Bader_charge_e": -1.3, "electron's_potential_energy_over_the_mean_at_O_eV": -0.11}, "hydrogen_is": "H on metal", "hydrogen": [{"nearest_O_Å": 2.507, "its_metals": "In at 2.02 Å (5 O), In at 2.18 Å (5 O), In at 2.27 Å (5 O)", "Bader_charge_e": -0.53}]}, "search": "36 relaxations at neighbouring places, 18 NEBs and 29 saddles", "ionising": "It can give electrons to the conduction band, as it becomes a hydroxyl. In r²SCAN the lowest such way found has its top 1.28 eV over the start. That is only an upper bound, and has no rate, since the band lies well over its true edge at this k-point. That way is lower than any hop that was found at this charge, so in r²SCAN it would probably ionise first.", "hops": [{"hop": "H moves among the metals", "saddles_on_the_way": 1, "H_moves_Å": [3.42], "film's_change": {"furthest_move": "O by 1.74 Å", "move_over_0.5_Å": "7 O, 3 In and 1 Sc", "bonds_broken": "6 In–O and 1 Sc–O", "bonds_made": "8 In–O and 2 Sc–O"}, "saddle": {"its_unstable_mode_moves_most": "H", "hydrogen": [{"nearest_O_Å": 2.208, "its_metals": "In at 1.88 Å (5 O), In at 2.24 Å (5 O), In at 2.27 Å (5 O)", "Bader_charge_e": -0.47}], "atoms_within_3.5_Å_of_the_moving_H_xyz": "H 0.00 0.00 0.00; In 0.23 1.01 1.56; O -1.22 0.61 -1.74; In 0.77 -0.18 -2.09; In -0.10 -2.16 0.66; O 1.16 -0.92 1.84; O 0.43 -2.13 -1.44; O -1.90 1.07 1.62; In -2.71 0.52 -0.20; O 2.66 -0.42 -1.15; O 0.04 2.97 0.98; In 3.27 -0.29 0.93; In -0.61 2.73 -1.97; O 1.17 1.88 -2.62; O 2.70 1.84 1.17", "imaginary_wavenumber_cm⁻¹": 281}, "end": {"hydrogen_is": "H on metal", "hydrogen": [{"nearest_O_Å": 2.385, "its_metals": "In at 1.84 Å (5 O), In at 2.05 Å (5 O)", "Bader_charge_e": -0.47}]}, "end_over_the_start_eV": {"r²SCAN": 0.9, "HSE06": 0.84, "DD-PBE0": 0.84, "HISS": 0.74, "HSE06, relaxed": 0.82}, "barrier_eV": {"r²SCAN": 1.41, "HSE06": 1.28, "DD-PBE0": 1.28, "HISS": 1.22, "HSE06, relaxed": 1.26}, "barrier's_range_across_methods": {"eV": 0.19, "percent_of_their_mean": 14}, "zero-point_change_eV": 0.03, "rates": {"100 °C": {"prefactor_THz": 2.0, "log10_of_the_rate_per_second": {"r²SCAN": -6.7, "HSE06": -4.9, "DD-PBE0": -5.0, "HISS": -4.2, "HSE06, relaxed": -4.8}, "range_in_decades": 2.5, "H's_rate_over_D's": 1.2}, "250 °C": {"prefactor_THz": 2.4, "log10_of_the_rate_per_second": {"r²SCAN": -1.2, "HSE06": 0.1, "DD-PBE0": 0.0, "HISS": 0.6, "HSE06, relaxed": 0.2}, "range_in_decades": 1.8, "H's_rate_over_D's": 1.2}, "400 °C": {"prefactor_THz": 2.7, "log10_of_the_rate_per_second": {"r²SCAN": 1.9, "HSE06": 2.9, "DD-PBE0": 2.8, "HISS": 3.3, "HSE06, relaxed": 3.0}, "range_in_decades": 1.4, "H's_rate_over_D's": 1.2}}}, {"hop": "H moves among the metals", "saddles_on_the_way": 1, "H_moves_Å": [4.33], "film's_change": {"furthest_move": "O by 0.45 Å", "bonds_made": "1 Sc–O"}, "saddle": {"its_unstable_mode_moves_most": "H", "hydrogen": [{"nearest_O_Å": 2.279, "its_metals": "In at 1.85 Å (5 O)", "Bader_charge_e": -0.4}], "atoms_within_3.5_Å_of_the_moving_H_xyz": "H 0.00 0.00 0.00; In -1.03 1.10 1.07; O 1.17 1.84 0.67; O -2.35 0.08 -0.44; In 2.33 0.60 -0.60; O 2.01 -1.46 -0.15; In -1.28 0.74 -2.09; O -0.72 -1.50 -2.10; O -0.67 -2.27 1.34; In 1.38 -1.61 1.93; In -2.08 -2.15 -0.48; O -0.76 2.77 -1.62; O -2.51 0.10 2.42; O -0.40 1.77 2.98", "imaginary_wavenumber_cm⁻¹": 372}, "end": {"hydrogen_is": "H on metal", "hydrogen": [{"nearest_O_Å": 2.514, "its_metals": "In at 1.86 Å (5 O), In at 1.86 Å (4 O)", "Bader_charge_e": -0.45}]}, "end_over_the_start_eV": {"r²SCAN": 0.55, "HSE06": 0.53, "DD-PBE0": 0.53, "HISS": 0.47, "HSE06, relaxed": 0.52}, "barrier_eV": {"r²SCAN": 1.44, "HSE06": 1.35, "DD-PBE0": 1.35, "HISS": 1.32, "HSE06, relaxed": 1.32}, "barrier's_range_across_methods": {"eV": 0.12, "percent_of_their_mean": 9}, "zero-point_change_eV": 0.01, "rates": {"100 °C": {"prefactor_THz": 8.2, "log10_of_the_rate_per_second": {"r²SCAN": -6.5, "HSE06": -5.3, "DD-PBE0": -5.3, "HISS": -4.9, "HSE06, relaxed": -5.0}, "range_in_decades": 1.7, "H's_rate_over_D's": 1.3}, "250 °C": {"prefactor_THz": 9.3, "log10_of_the_rate_per_second": {"r²SCAN": -0.9, "HSE06": 0.0, "DD-PBE0": -0.1, "HISS": 0.3, "HSE06, relaxed": 0.2}, "range_in_decades": 1.2, "H's_rate_over_D's": 1.3}, "400 °C": {"prefactor_THz": 9.9, "log10_of_the_rate_per_second": {"r²SCAN": 2.2, "HSE06": 2.9, "DD-PBE0": 2.9, "HISS": 3.1, "HSE06, relaxed": 3.1}, "range_in_decades": 0.9, "H's_rate_over_D's": 1.3}}}, {"hop": "from H on metal to a hydroxyl", "saddles_on_the_way": 1, "H_moves_Å": [3.21], "film's_change": {"furthest_move": "O by 1.13 Å", "move_over_0.5_Å": "2 O", "bonds_broken": "4 In–O", "bonds_made": "2 In–O"}, "saddle": {"its_unstable_mode_moves_most": "H", "hydrogen": [{"nearest_O_Å": 1.455, "its_metals": "In at 1.91 Å (4 O), In at 2.00 Å (4 O), In at 2.39 Å (5 O)", "Bader_charge_e": -0.16}], "atoms_within_3.5_Å_of_the_moving_H_xyz": "H 0.00 0.00 0.00; O -0.89 0.96 -0.64; In 1.84 -0.35 -0.34; In -1.08 -1.30 1.07; In -0.88 -0.50 -2.17; O 1.96 1.66 -0.93; O -1.99 -1.72 -0.78; In 0.21 2.81 -0.30; O 1.16 -0.44 -2.66; O 0.44 2.33 1.96; O -2.07 0.07 2.34; O 0.20 -1.59 2.70; O 2.85 -0.18 1.51", "imaginary_wavenumber_cm⁻¹": 1142}, "end": {"hydrogen_is": "a hydroxyl", "hydrogen": [{"nearest_O_Å": 0.966, "next_O_Å": 2.37, "between_those_O_Å": 3.31, "nearest_O's_metals": "In at 2.18 Å (6 O), In at 2.22 Å (6 O), In at 2.34 Å (6 O)", "Bader_charge_e": 0.53}], "trapped_electrons": {"of_the_highest_filled_level": "In with 4 O has 18% (and gains 0.55 e), In with 4 O has 15% (and gains 0.56 e)", "closest_of_those_metals": "In–In at 2.97 Å, against 3.59 in the perfect film"}}, "end_over_the_start_eV": {"r²SCAN": 0.63, "HSE06": 0.52, "DD-PBE0": 0.52, "HISS": 0.62, "HSE06, relaxed": 0.52}, "barrier_eV": {"r²SCAN": 1.64, "HSE06": 1.65, "DD-PBE0": 1.66, "HISS": 1.8, "HSE06, relaxed": 1.64}, "barrier's_range_across_methods": {"eV": 0.16, "percent_of_their_mean": 10}, "zero-point_change_eV": -0.03, "rates": {"100 °C": {"prefactor_THz": 230.0, "log10_of_the_rate_per_second": {"r²SCAN": -7.8, "HSE06": -7.9, "DD-PBE0": -8.0, "HISS": -10.0, "HSE06, relaxed": -7.8}, "range_in_decades": 2.2, "H's_rate_over_D's": 2.4}, "250 °C": {"prefactor_THz": 130.0, "log10_of_the_rate_per_second": {"r²SCAN": -1.7, "HSE06": -1.8, "DD-PBE0": -1.9, "HISS": -3.3, "HSE06, relaxed": -1.7}, "range_in_decades": 1.6, "H's_rate_over_D's": 1.7}, "400 °C": {"prefactor_THz": 110.0, "log10_of_the_rate_per_second": {"r²SCAN": 1.8, "HSE06": 1.7, "DD-PBE0": 1.6, "HISS": 0.5, "HSE06, relaxed": 1.7}, "range_in_decades": 1.2, "H's_rate_over_D's": 1.5}}}], "notes": ["The search also has a saddle that r²SCAN converged from a structure to which HSE06 had carried a higher one."]}], "note_on_the_runs": "A run of rough relaxations has up to four, with the time of all and the steps of the longest.", "run_times": ["rough r²SCAN relaxations of a search, in our DFT code, 9 runs (150 atoms): 398 to 563 s each on 4 vCPUs (AMD EPYC, Intel Xeon).", "rough r²SCAN bands, with their saddles and descents, in our DFT code, 18 runs (150 atoms): 388 to 2,579 s each on 4 vCPUs (AMD EPYC, Intel Xeon).", "r²SCAN saddle search and single point, in our DFT code, 5 runs (150 atoms): 217 to 632 s each on 8 vCPUs (AMD EPYC, Intel Xeon).", "HSE06 saddle search and single point, in our DFT code, 4 runs (150 atoms): 26 to 43 s each on one H100.", "a rough r²SCAN saddle and its descents, in our DFT code (150 atoms): 978 s on 4 vCPUs (Intel Xeon).", "single points in HSE06, DD-PBE0, HISS, with the search for lower states, in our DFT code, 6 runs (150 atoms): 39 to 53 s each on one H100.", "r²SCAN relaxation and single point, in our DFT code, 3 runs (150 atoms): 179 to 212 s each on 8 vCPUs (AMD EPYC).", "HSE06 relaxation and single point, in our DFT code, 3 runs (150 atoms): 21 to 37 s each on one H100.", "the whole cell's rough r²SCAN force constants, by finite differences, in our DFT code, 3 runs (150 atoms): 2,986 to 3,712 s each on 16 vCPUs (AMD EPYC, Intel Xeon).", "the whole cell's rough r²SCAN force constants, by finite differences, in our DFT code (150 atoms): 182 s on one H100."]}